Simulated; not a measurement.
{"subject": "Segregation of Ga to the Σ19 (116)[1-10] symmetric tilt boundary of Mo (bcc)", "series": ["Guests at the Σ19 (116)[1-10] symmetric tilt boundary of Mo (bcc), in which the guest changes", "Ga at the grain boundaries of Mo (bcc), in which the boundary changes", "Ga at the Σ19 (116)[1-10] symmetric tilt boundary of bcc metals, in which the host changes"], "method": "Plane-wave PAW r²SCAN, at a cutoff of 450 eV, with no spin–orbit coupling, zero-point energy or entropy. The periodic cell has 108 sites and one guest for every 0.61 nm² of the boundary, 8.2 Å from its images. Its size is fixed, and its second boundary, whose atoms are held, is 14.1 Å away. The learned potential PET-MAD proposed forms at the boundary from 30 starts. r²SCAN relaxed 7 of those forms, mostly the likeliest to be lowest. The perfect crystal, in a cell of 128 sites, was searched likewise. The starts had the guest both on sites and in holes, and an atom that it replaces goes to the perfect crystal. A guest beside a vacancy wasn't tried, and a large one may lie lower there. Relaxations ran to 0.015 eV/Å, looser than the program's default, on 6 k-points with a Gaussian smearing of 0.25 eV. Each energy is a single point on 32 k-points, at a smearing of 0.15 eV, with a search for lower electronic states, extrapolated to no smearing. In those the program solves a few k-points and interpolates to the rest, which isn't its default, and the search's trials take a coarser mesh. The other cells' meshes are about as dense. The other methods are such single points on r²SCAN's lowest structures, scaled to their own volume of Mo: PBEsol (300 eV, lengths × 0.9932) and RPBE (300 eV, lengths × 1.008). Neighbours are an element's atoms up to 1.25 times as far as its nearest. A segregation energy is a form's energy less that of the guest's lowest form in the perfect crystal, so a negative one means that the boundary binds it. Whether the guest would dissolve or precipitate isn't tested.", "known_errors": "In our tests on 14 cases in metals, twice the area moved the lowest segregation energy by 0.04 eV on average (6% of the mean size, and at most 0.20 eV), and the change in the work of separation by 0.05 eV on average (5% of the mean size, and at most 0.39 eV). Harder searches on other potentials found a form over 0.05 eV lower, in the bulk or at the boundary, in none of 40 random cases, and on the faces in 1 of 40.", "lab_check": "This sort missed its lab check, of segregation energies in metals. Differences between guests' enthalpies in one metal were off by 0.43 eV, or 139% of their measured size. The median of three of our higher-energy boundaries stood for a polycrystal. Ours is the lowest site's energy at 0 K, while a measurement is made hot, and averages over many sites.", "clean_boundary": {"method": "r²SCAN", "crystal": "bcc", "sigma": 19, "disorientation_deg": 26.53, "energy_J_m2": 2.155, "excess_volume_A": 0.3, "work_of_separation_J_m2": 4.65, "roomiest_hole_radius_A": 2.23, "roomiest_hole_radius_in_the_bulk_A": 1.76, "repeat_in_coincidence_cells": 1, "found_by": "A search of 2,052 trials on interatomic potentials, ranked by the learned PET-MAD, varied the grains' slide, the boundary's number of atoms and its repeat, at the crystal's composition. r²SCAN relaxed the lowest candidates, and this is the lowest of those that ended soundly, or the simplest that ties with it. Another form lies within 3% of its energy."}, "in_the_perfect_crystal": [{"form": "in place of Mo", "r²SCAN": {"site_without_the_guest": {"neighbours": "14 Mo at a mean 2.91 Å", "Voronoi_volume_A3": 15.6}, "guest_to_neighbours_A": {"Mo": [2.76, 2.76, 2.76, 2.76, 2.76, 2.76, 2.76, 2.76, 3.11, 3.11, 3.11, 3.11, 3.11, 3.11]}, "guest_Voronoi_volume_A3": 15.9, "largest_move_of_the_host_A": 0.04, "guest_Bader_charge_e": -0.21}}], "at_the_boundary": [{"form": "in place of Mo, 0.5 Å from the plane (the tightest site)", "such_places_per_nm2": 3.27, "r²SCAN": {"site_without_the_guest": {"neighbours": "11 Mo at a mean 2.75 Å", "Voronoi_volume_A3": 14.7}, "guest_to_neighbours_A": {"Mo": [2.59, 2.61, 2.61, 2.62, 2.62, 2.64, 2.64, 2.75, 2.77, 3.1, 3.1]}, "guest_Voronoi_volume_A3": 14.5, "largest_move_of_the_host_A": 0.11, "guest_Bader_charge_e": -0.48, "segregation_energy_eV": -1.06}}, {"form": "in place of Mo, 0.9 Å from the plane", "such_places_per_nm2": 3.27, "r²SCAN": {"site_without_the_guest": {"neighbours": "11 Mo at a mean 2.79 Å", "Voronoi_volume_A3": 15.7}, "guest_to_neighbours_A": {"Mo": [2.58, 2.61, 2.61, 2.64, 2.65, 2.65, 2.69, 2.72, 2.8, 3.12, 3.12]}, "guest_Voronoi_volume_A3": 14.8, "largest_move_of_the_host_A": 0.24, "guest_Bader_charge_e": -0.46, "segregation_energy_eV": -0.9}}, {"form": "in place of Mo, 1.6 Å from the plane", "such_places_per_nm2": 3.27, "r²SCAN": {"site_without_the_guest": {"neighbours": "11 Mo at a mean 2.92 Å", "Voronoi_volume_A3": 18.3}, "guest_to_neighbours_A": {"Mo": [2.72, 2.74, 2.8, 2.86, 2.86, 2.92, 2.97, 2.97, 3.18, 3.18, 3.31, 3.38, 3.39]}, "guest_Voronoi_volume_A3": 18.9, "largest_move_of_the_host_A": 0.11, "guest_Bader_charge_e": -0.22, "segregation_energy_eV": -0.4}}, {"form": "in place of Mo, 1.9 Å from the plane", "such_places_per_nm2": 3.27, "r²SCAN": {"site_without_the_guest": {"neighbours": "13 Mo at a mean 2.88 Å", "Voronoi_volume_A3": 15.7}, "guest_to_neighbours_A": {"Mo": [2.64, 2.67, 2.67, 2.68, 2.69, 2.69, 2.7, 2.84, 2.9, 3.12, 3.12, 3.29, 3.3]}, "guest_Voronoi_volume_A3": 15.6, "largest_move_of_the_host_A": 0.14, "guest_Bader_charge_e": -0.31, "segregation_energy_eV": -0.34}}, {"form": "in place of Mo, 1.0 Å from the plane (the roomiest site)", "such_places_per_nm2": 3.27, "r²SCAN": {"site_without_the_guest": {"neighbours": "11 Mo at a mean 2.99 Å", "Voronoi_volume_A3": 19.6}, "guest_to_neighbours_A": {"Mo": [2.72, 2.72, 2.86, 2.89, 2.89, 2.98, 2.98, 3.03, 3.27, 3.27, 3.33, 3.33, 3.36]}, "guest_Voronoi_volume_A3": 19.5, "largest_move_of_the_host_A": 0.19, "guest_Bader_charge_e": -0.18, "segregation_energy_eV": -0.25}}, {"form": "interstitial, 0.4 Å from the plane", "such_places_per_nm2": 3.27, "r²SCAN": {"nearest_site_of_the_clean_cell_A": 2.09, "guest_to_neighbours_A": {"Mo": [2.43, 2.49, 2.53, 2.54, 2.57, 2.58, 2.58]}, "guest_Voronoi_volume_A3": 14.8, "largest_move_of_the_host_A": 0.34, "guest_Bader_charge_e": -0.49, "segregation_energy_eV": -0.12}}], "lowest_form": {"segregation_energy_eV": {"r²SCAN": -1.06, "PBEsol": -0.98, "RPBE": -0.9}, "agreement": "The methods agree on the sign. In r²SCAN, PBEsol and RPBE the boundary binds the guest. They span 0.16 eV, or 15% of the largest."}, "cohesion": {"method": "The cell is parted at the weakest cut that was found for the clean boundary (others may be as weak) by 13 Å of vacuum, with a dipole correction, and relaxed. The change in the work of separation is the guest's energy on the faces less that in its lowest form at the boundary (Rice and Wang's measure), so a positive one strengthens it and a negative one embrittles it. This is ideal brittle parting, with no plasticity, and it matters only as far as the guest gathers there. r²SCAN relaxed 3 of the potential's forms on the faces. Some places that would also draw an added Mo atom out of the perfect crystal aren't counted for an added guest.", "lab_check": "This sort passed its lab check, of the sign of a guest's effect on cohesion in metals. Most of those measurements are loose, and the size of the change is unchecked.", "with_the_guest_in_its_lowest_form_on_or_just_under_either_face": {"form": "in place of Mo, in the outermost plane of a face", "r²SCAN": {"site_without_the_guest": {"neighbours": "5 Mo at a mean 2.65 Å"}, "guest_to_neighbours_A": {"Mo": [2.65, 2.68, 2.68, 2.7, 2.97, 2.97, 3.01]}, "largest_move_of_the_host_A": 0.17, "guest_Bader_charge_e": -0.33, "change_in_work_function_eV": 0.12, "segregation_energy_eV": -1.85}, "change_in_work_of_separation_eV_per_guest": {"r²SCAN": -0.79, "PBEsol": -0.79, "RPBE": -0.84}, "at_this_coverage": {"r²SCAN": {"J_m2": -0.21, "percent_of_the_clean_work": -4.4}}, "agreement": "The methods agree on the sign. In r²SCAN, PBEsol and RPBE it lowers the work of separation of the boundary. They span 0.05 eV, or 6% of the largest."}, "with_the_guest_left_where_that_cut_finds_it": "the same form"}, "structure": {"about": "The lowest form at the boundary, relaxed in r²SCAN, in Å, from the guest outwards. The boundary is normal to z.", "cell": [[4.456, 6.867, 0.0], [-4.456, 6.867, 0.0], [0.0, 0.0, 28.196]], "atoms": "Ga 0.00 0.00 0.00; Mo 0.00 -1.98 1.67; Mo 0.00 2.57 0.44; Mo 0.00 -2.08 -1.58; Mo -2.23 0.24 -1.35; Mo 2.23 0.24 -1.35; Mo 2.25 0.28 1.34; Mo -2.25 0.28 1.34; Mo 0.00 0.58 -2.69; Mo 0.00 0.64 2.70; Mo -2.19 -2.19 0.01; Mo 2.19 -2.19 0.01; Mo -2.23 2.75 -2.08; Mo 2.23 2.75 -2.08; Mo 2.23 2.80 2.09; Mo -2.23 2.80 2.09; Mo -2.23 -1.65 -3.16; Mo 2.23 -1.65 -3.16; Mo 2.23 -1.56 3.21; Mo -2.24 -1.56 3.21; Mo 0.00 -4.36 0.49; Mo 0.00 3.07 -3.63; Mo 0.00 3.15 3.69; Mo 0.00 -1.27 -4.69; Mo 2.23 0.93 -4.24; Mo -2.22 0.93 -4.24; Mo 0.00 -1.18 4.75; Mo -2.22 1.00 4.27; Mo 2.22 1.00 4.27; Mo 0.00 4.78 -1.57; Mo 0.00 4.90 1.68; Mo 0.00 -3.72 3.69; Mo 0.00 -3.79 -3.65; Mo 0.00 1.26 -5.72; Mo 0.00 1.35 5.75; Mo -2.23 -3.36 5.23; Mo 2.23 -3.36 5.23; Mo -2.23 3.43 -5.21; Mo 2.23 3.43 -5.21; Mo 2.22 -0.91 -6.24; Mo -2.22 -0.91 -6.24; Mo 2.22 -0.82 6.29; Mo -2.22 -0.82 6.29; Mo 0.00 6.80 -0.03; Mo 0.00 -6.20 2.80; Mo 0.00 -6.27 -2.77; Mo 0.00 5.60 -4.69; Mo 0.00 5.68 4.75; Mo 0.00 -3.09 -6.73; Mo 0.00 -2.99 6.78; Mo 0.00 3.78 -6.73; Mo -2.23 1.62 -7.28; Mo 2.23 1.62 -7.28; Mo 0.00 -0.55 -7.78; Mo 0.00 3.87 6.78; Mo 0.00 -0.45 7.82; Mo -2.23 1.72 7.33; Mo 2.23 1.72 7.33; Mo 0.00 -5.51 5.79; Mo 0.00 -5.61 -5.75; Mo -2.23 -2.73 -8.28; Mo 2.23 -2.73 -8.28; Mo -2.23 -2.63 8.31; Mo 2.23 -2.63 8.31; Mo 0.00 1.98 -8.82; Mo 0.00 2.07 8.85; Mo -2.23 -0.19 -9.31; Mo 2.23 -0.19 -9.31; Mo -2.23 -0.09 9.38; Mo 2.23 -0.09 9.38; Mo 0.00 6.32 -7.78; Mo 0.00 -4.79 8.85; Mo 0.00 -2.29 9.81; Mo 0.00 -2.37 -9.79; Mo 0.00 -4.88 -8.83; Mo 0.00 6.41 7.82; Mo 0.00 4.49 -9.79; Mo 0.00 4.58 9.81; Mo 2.23 2.33 -10.37; Mo -2.23 2.33 -10.37; Mo 0.00 0.18 -10.86; Mo 0.00 0.30 10.90; Mo -2.23 2.44 10.43; Mo 2.23 2.44 10.43; Mo -2.23 -2.03 -11.28; Mo 2.23 -2.03 -11.28; Mo -2.23 -1.94 11.31; Mo 2.23 -1.94 11.31; Mo 0.00 2.69 -11.96; Mo 0.00 2.77 11.98; Mo -2.23 0.58 -12.40; Mo 2.23 0.58 -12.40; Mo 0.00 -4.10 11.98; Mo 0.00 -4.18 -11.96; Mo 0.00 -6.57 10.90; Mo -2.23 0.72 12.52; Mo 2.23 0.72 12.52; Mo 0.00 -6.69 -10.86; Mo 0.00 -1.58 12.70; Mo 0.00 -1.67 -12.74; Mo 0.00 5.29 12.70; Mo 0.00 5.19 -12.74; Mo -2.23 2.99 -13.58; Mo 2.23 2.99 -13.58; Mo 0.00 0.86 14.09; Mo -2.23 -1.31 14.08; Mo 2.23 -1.31 14.08; Mo 0.00 -6.01 14.09"}, "run_times": ["relaxations with the learned potential PET-MAD, which propose the guest's sites, 3 runs (108 to 128 atoms): 65 to 129 s each on 16 vCPUs (AMD EPYC).", "r²SCAN relaxation, 19 runs (108 to 129 atoms): 177 to 1,466 s each on 8 vCPUs (AMD EPYC, Intel Xeon).", "r²SCAN single point, with a search for lower electronic states, in the DFT code, 11 runs (108 to 128 atoms): 340 to 1,483 s each on 16 vCPUs (AMD EPYC, Intel Xeon).", "PBEsol stresses of the perfect crystal, for its lattice, in the DFT code (1 atoms): 5 s on 16 vCPUs (AMD EPYC).", "PBEsol single point, with a search for lower electronic states, in the DFT code, 2 runs (128 atoms): 144 to 467 s each on 16 vCPUs (AMD EPYC, Intel Xeon).", "RPBE stresses of the perfect crystal, for its lattice, in the DFT code (1 atoms): 4 s on 16 vCPUs (AMD EPYC).", "RPBE single point, with a search for lower electronic states, in the DFT code, 2 runs (128 atoms): 100 to 157 s each on 16 vCPUs (AMD EPYC, Intel Xeon).", "PBEsol single point, with a search for lower electronic states, in the DFT code, 4 runs (108 atoms): 380 to 752 s each on 8 vCPUs (AMD EPYC, Intel Xeon).", "RPBE single point, with a search for lower electronic states, in the DFT code, 4 runs (108 atoms): 397 to 795 s each on 8 vCPUs (AMD EPYC, Intel Xeon).", "r²SCAN single point, with a search for lower electronic states, in the DFT code (108 atoms): 53 s on one H200."]}